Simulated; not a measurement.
{"material": "amorphous La₅₂Si₄₈ oxynitride with 32% N", "family": "silicate, aluminate and oxynitride glasses", "design": {"Al": 0, "Mg": 0, "Sr": 0, "La": 52, "Y": 0, "Sc": 0, "Ta": 0, "Ti": 0, "nitrogen": 32}, "nominal_atomic_percent": {"La": 20.8, "Si": 19.2, "O": 40.8, "N": 19.2}, "method": "One small cell of this glass, which a learned potential quenched from the melt. r²SCAN in the DFT code relaxed the atoms without spin, in a cell whose volume the potential had set, and HSE06 was run on the result. A gap lies between a cell's highest filled and lowest empty levels at Γ, so tail and defect states count. The formation energy is from the elements' crystals and O₂ and N₂ molecules, with no correction. The quench is many orders of magnitude faster than any real melt's, and the glass has no hydrogen or pores, so a deposited film may be denser or lighter. This composition may crystallise, unmix or lose nitrogen when it is really melted.", "check_against_measurements": "None of these values has been checked against measurements.", "atoms_in_the_cell": {"La": 16, "N": 16, "O": 32, "Si": 16}, "shows_crystalline_order": false, "formation_energy_ev_per_atom": -2.672, "r2scan_gap_ev": 2.828, "hse06_gap_ev": 3.806, "relaxation": {"converged": true, "steps": 15, "energy_change_ev": -0.239, "largest_force_left_ev_per_angstrom": 0.046}, "structure_from_the_learned_potential": {"cubic_cell_side_angstrom": 10.534, "positions_angstrom": {"La": [[4.427, 1.138, 3.76], [7.288, 5.969, 0.481], [6.879, 10.194, 9.748], [5.836, 4.87, 4.73], [0.429, 1.863, 8.828], [0.697, 5.816, 9.167], [4.065, 7.706, 8.986], [3.34, 0.677, 0.304], [7.839, 1.538, 5.314], [0.48, 9.612, 5.902], [8.158, 7.432, 7.618], [5.312, 7.834, 2.745], [4.388, 1.369, 7.379], [9.926, 8.697, 1.118], [1.308, 3.084, 5.559], [9.679, 4.153, 2.525]], "N": [[8.501, 0.159, 1.236], [2.978, 2.259, 9.144], [8.034, 8.62, 2.897], [0.773, 10.133, 2.724], [8.635, 1.584, 9.578], [4.503, 4.159, 7.593], [10.461, 2.128, 1.168], [7.147, 5.183, 6.844], [7.743, 3.088, 1.265], [2.962, 5.161, 9.801], [1.552, 7.091, 6.218], [6.805, 3.701, 9.272], [0.853, 5.403, 4.06], [3.553, 6.483, 4.191], [8.922, 3.081, 7.328], [9.491, 7.465, 5.124]], "O": [[5.804, 2.656, 4.859], [1.625, 4.058, 7.852], [8.053, 8.005, 9.999], [6.787, 0.559, 3.419], [1.651, 7.562, 2.538], [6.691, 7.978, 5.193], [0.405, 1.209, 6.637], [2.553, 8.984, 4.605], [5.134, 4.19, 0.834], [0.092, 2.137, 3.771], [9.963, 5.397, 6.575], [8.543, 9.822, 5.437], [1.702, 7.823, 9.734], [4.509, 9.913, 9.369], [6.588, 5.881, 2.766], [6.793, 1.443, 7.639], [0.781, 10.244, 10.012], [5.574, 1.63, 0.243], [2.126, 9.631, 7.765], [5.993, 6.233, 8.903], [4.597, 6.744, 0.76], [3.13, 1.813, 5.507], [3.495, 9.538, 2.302], [2.794, 5.153, 1.975], [6.318, 8.849, 7.626], [6.063, 9.569, 1.403], [9.734, 5.802, 0.556], [2.399, 1.727, 2.377], [5.211, 10.25, 5.596], [4.283, 7.867, 6.37], [10.27, 8.548, 8.144], [8.472, 4.026, 4.777]], "Si": [[2.954, 7.502, 5.411], [8.278, 8.45, 4.545], [0.783, 1.343, 2.471], [3.139, 3.895, 8.634], [7.365, 10.086, 2.292], [0.228, 6.383, 5.39], [8.599, 4.414, 6.378], [6.294, 3.07, 0.324], [1.101, 9.104, 8.885], [6.01, 4.77, 8.116], [8.822, 1.761, 0.741], [7.801, 2.499, 8.447], [2.201, 6.078, 3.208], [3.85, 5.267, 0.696], [2.087, 9.12, 2.979], [5.635, 8.83, 6.177]]}}, "structure_relaxed_by_dft": {"cubic_cell_side_angstrom": 10.534, "positions_angstrom": {"La": [[4.595, 1.164, 3.522], [7.302, 5.876, 0.511], [6.81, 10.196, 9.865], [5.918, 4.873, 4.746], [0.434, 1.712, 8.644], [0.648, 5.738, 9.12], [4.058, 7.545, 8.948], [3.23, 0.627, 0.141], [8.108, 1.564, 5.426], [0.445, 9.575, 5.874], [8.047, 7.469, 7.716], [5.338, 7.864, 2.689], [4.578, 1.622, 7.041], [9.878, 8.676, 1.281], [1.353, 3.149, 5.466], [9.688, 4.131, 2.484]], "N": [[8.495, 0.141, 1.243], [3.049, 2.156, 8.883], [7.954, 8.698, 2.994], [0.773, 10.181, 2.776], [8.637, 1.505, 9.567], [4.509, 4.213, 7.536], [10.482, 2.138, 1.12], [7.181, 5.181, 6.873], [7.745, 3.047, 1.232], [2.98, 5.041, 9.801], [1.571, 7.104, 6.234], [6.748, 3.66, 9.29], [0.867, 5.405, 4.061], [3.574, 6.506, 4.159], [9.049, 3.24, 7.548], [9.553, 7.492, 5.043]], "O": [[5.809, 2.673, 4.98], [1.62, 4.02, 7.818], [7.898, 8.017, 10.091], [7.067, 0.807, 3.52], [1.636, 7.593, 2.541], [6.68, 7.891, 5.243], [0.097, 1.265, 6.389], [2.515, 8.978, 4.621], [5.11, 4.13, 0.915], [0.203, 2.243, 3.675], [9.999, 5.486, 6.6], [8.485, 9.747, 5.594], [1.744, 7.755, 9.598], [4.503, 9.586, 9.673], [6.669, 5.896, 2.762], [6.911, 1.515, 7.581], [0.604, 10.05, 10.16], [5.495, 1.603, 0.282], [1.756, 9.924, 7.876], [6.034, 6.204, 8.918], [4.579, 6.669, 0.768], [3.147, 1.871, 5.234], [3.487, 9.561, 2.318], [2.742, 5.14, 1.978], [6.245, 8.948, 7.61], [5.982, 9.867, 1.698], [9.72, 5.766, 0.542], [2.469, 1.705, 2.222], [5.209, 10.192, 5.401], [4.251, 7.91, 6.365], [10.171, 8.364, 8.22], [8.597, 3.994, 4.89]], "Si": [[2.953, 7.511, 5.385], [8.252, 8.436, 4.616], [0.856, 1.375, 2.41], [3.135, 3.838, 8.569], [7.415, 10.216, 2.426], [0.257, 6.401, 5.38], [8.679, 4.46, 6.47], [6.257, 3.021, 0.346], [0.949, 9.028, 8.947], [6.017, 4.755, 8.114], [8.858, 1.731, 0.712], [7.854, 2.531, 8.508], [2.196, 6.106, 3.201], [3.825, 5.201, 0.719], [2.092, 9.153, 2.998], [5.617, 8.841, 6.128]]}}, "run_times": ["a learned potential's quench at 7 K/ps in LAMMPS, 4 melts to a run, 4 runs (400 atoms): 4,205 to 4,243 s each on 4 vCPUs (AMD EPYC).", "a learned potential's quench of 6 small cells in LAMMPS (80 atoms): 238 s on 4 vCPUs (AMD EPYC).", "r²SCAN relaxation, 6 runs (80 atoms): 36 to 83 s each on 16 vCPUs (AMD EPYC, Intel Xeon).", "r²SCAN single point, 6 runs (80 atoms): 7 to 17 s each on 16 vCPUs (AMD EPYC, Intel Xeon).", "HSE06 single point, 6 runs (80 atoms): 14 to 56 s each on 16 vCPUs (AMD EPYC, Intel Xeon)."]}